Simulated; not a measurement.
{"property": "segregation of a dopant, solute or vacancy to a planar fault", "host": "Au", "host_structure": "fcc", "fault": "top of the slip by 1/6[1 1 -2] on (1 1 1)", "guest": "Zn on a site of Au", "series": ["Guests on sites of Au at the top of the slip by 1/6[1 1 -2] on (1 1 1) in fcc Au"], "definition": "A segregation energy is that of the cell with the guest at a site, less that with it at the reference, 10.8 Å from the fault's middle. A negative one means that the fault binds the guest. The crystal has slipped by 0.55 of the vector, where its energy is highest, so a negative one lowers the barrier to slip.", "method": "r²SCAN, with plane waves and PAW, in a fixed periodic cell of 108 sites, in which the faults lie 22 Å apart and the guest 10.1 Å from its images. The learned potential PET-MAD, which knows no charge, relaxed 15 starts, with the guest or its neighbours pushed off each site. r²SCAN relaxed every atom, from each ideal site, keeping each start's symmetry, with each atomic plane's centre held sideways. The plane waves faded out smoothly about a cutoff of 420 eV, with Gaussian smearing of 0.2 eV, and energies are taken to zero width. It was relaxed on 4×4×1 k-points, and its energy is on 6×6×2. The DFT code's search for lower electronic states ran on each final structure, on the coarser mesh, and included magnetic ones. PBEsol and RPBE repeated the main sites as single points on r²SCAN's structures, at 330 and 330 eV. The structures were scaled by 0.990 for PBEsol and 1.018 for RPBE, which brings the pure host to that functional's own volume. There is no spin–orbit coupling, and no vibration or temperature. Neighbours are listed out to 3.56 Å, or to 1.22 times the nearest one's distance if that is more.", "known_errors": "These segregation energies haven't been checked against measurements. Wider or longer cells, or denser k-meshes, moved the energies of ten substitutional solutes in nonmagnetic elemental metals by 0.005 eV (5%) on average, and at most by 0.02. Larger cells weren't tried in compounds. A search with three times the starts and no symmetry changed one of 13 cases drawn at random, none of them an interstitial, by over 0.01 eV. That was Ni in TiN, by 0.06, which can leave its site in several directions. A metal's expansion is an estimate, corrected by the finer mesh's stress and a guessed stiffness, and can differ by 0.05 Å from its relaxed structure's.", "segregation_energy_on_the_site_nearest_the_fault's_middle_eV": {"r2SCAN": 0.003, "PBEsol": -0.005, "RPBE": 0.002}, "agreement": "Every method is within 0.01 of zero.", "lowest_site_near_the_fault": {"height_ang": -3.62, "segregation_energy_eV": {"r2SCAN": -0.006, "PBEsol": -0.015, "RPBE": -0.006}}, "sites": [{"height_ang": -1.23, "segregation_energy_eV": {"r2SCAN": 0.003, "PBEsol": -0.005, "RPBE": 0.002}, "r2SCAN": {"without_the_guest": {"neighbours_ang": "2 Au at 2.857, 6 Au at 2.916, 3 Au at 2.924, 1 Au at 3.462", "bader_charge_e": 0.0}, "neighbours_ang": "2 Au at 2.785, 1 Au at 2.821, 4 Au at 2.855, 2 Au at 2.867, 2 Au at 2.900, 1 Au at 3.505", "move_off_the_site_ang": 0.04, "bader_charge_e": 0.72, "segregation_on_the_coarser_mesh_eV": 0.001}}, {"height_ang": -3.62, "segregation_energy_eV": {"r2SCAN": -0.006, "PBEsol": -0.015, "RPBE": -0.006}, "r2SCAN": {"without_the_guest": {"neighbours_ang": "9 Au at 2.916, 3 Au at 2.924", "bader_charge_e": 0.0}, "neighbours_ang": "3 Au at 2.869, 6 Au at 2.875, 3 Au at 2.882", "move_off_the_site_ang": 0.01, "bader_charge_e": 0.72, "segregation_on_the_coarser_mesh_eV": -0.014}}, {"height_ang": -6.0, "segregation_energy_eV": {"r2SCAN": 0.0}, "r2SCAN": {"without_the_guest": {"neighbours_ang": "12 Au at 2.916", "bader_charge_e": 0.0}, "neighbours_ang": "6 Au at 2.872, 6 Au at 2.876", "move_off_the_site_ang": 0.0, "bader_charge_e": 0.72, "segregation_on_the_coarser_mesh_eV": -0.004}}, {"height_ang": -8.38, "segregation_energy_eV": {"r2SCAN": 0.001}, "r2SCAN": {"without_the_guest": {"neighbours_ang": "12 Au at 2.916", "bader_charge_e": 0.0}, "neighbours_ang": "6 Au at 2.871, 6 Au at 2.876", "move_off_the_site_ang": 0.0, "bader_charge_e": 0.72, "segregation_on_the_coarser_mesh_eV": 0.002}}, {"height_ang": -10.76, "role": "the reference", "stands_at_eV": 0.0, "r2SCAN": {"without_the_guest": {"neighbours_ang": "12 Au at 2.917", "bader_charge_e": 0.0}, "neighbours_ang": "10 Au at 2.873, 2 Au at 2.876", "move_off_the_site_ang": 0.0, "bader_charge_e": 0.72}}], "change_in_the_fault's_energy_for_each_percent_of_those_sites_mJ_per_m2": {"about": "It's an estimate for dilute guests spread at random, with no segregation. One part sums the energies on the 6 atomic planes of Au nearest the fault, and is uncertain by about 0.7, from the reference alone. The other is from the fault's own stress, as each per cent changes the lattice by −0.059%, taken as alike along all axes.", "r2SCAN": -1.6, "its_parts": {"from_the_sites": -0.2, "from_the_lattice": -1.5}}, "relaxation_volume_at_the_reference_from_the_cell's_pressure_r2SCAN_ang3": -3.1, "clean_fault_r2SCAN": {"energy_mJ_per_m2": 76.1, "expansion_along_the_normal_ang": 0.09, "volume_for_each_site_ang3": 17.62}, "perfect_crystal_r2SCAN": {"space_group": "Fm-3m (225)", "unstrained_cell_to_which_the_indices_refer": {"a_ang": 4.124, "b_ang": 4.124, "c_ang": 4.124, "alpha": 90.0, "beta": 90.0, "gamma": 90.0}, "bulk_modulus_at_fixed_shape_and_sites_GPa": 154}, "structures_r2SCAN": {"about": "The atoms are those nearest the guest, in Å from it, with z along the fault's normal.", "cell_ang": [[8.749, -5.051, 0.0], [0.0, 10.103, 0.0], [0.802, 0.463, 21.524]], "at_a_height_of_-1.23_ang": ["Zn 0.000 0.000 0.000", "Au 0.795 -1.181 2.394", "Au -0.625 1.279 2.394", "Au -1.425 -0.823 -2.291", "Au -1.411 -2.479 0.056", "Au -2.853 0.017 0.056", "Au 1.454 -0.822 -2.316", "Au 0.015 1.671 -2.316", "Au 1.435 2.481 0.057", "Au 2.866 0.003 0.057", "Au 1.459 -2.507 0.016", "Au -1.441 2.517 0.016", "Au -2.119 -1.223 2.510", "Au 2.285 1.319 2.516", "Au 0.005 -3.374 -2.354", "Au -2.919 1.691 -2.354", "Au 2.936 1.695 -2.336", "Au -0.651 -3.745 2.493", "Au -3.568 1.309 2.493", "Au 3.734 -1.216 2.495", "Au 0.814 3.842 2.495", "Au -0.635 -0.366 4.852", "Au 0.008 -1.674 -4.713", "Au -1.445 0.844 -4.713", "Au 2.257 -3.725 2.480", "Au -2.097 3.817 2.480", "Au 1.469 0.848 -4.718", "Au -4.357 -0.835 -2.334", "Au -2.902 -3.356 -2.334", "Au -4.361 -2.518 0.053"], "at_the_reference": ["Zn 0.000 0.000 0.000", "Au 1.437 0.830 2.343", "Au -1.437 -0.830 -2.343", "Au 0.000 -1.659 2.343", "Au 1.437 -0.830 -2.343", "Au -1.437 0.830 2.343", "Au 0.000 1.659 -2.343", "Au 1.438 2.490 0.000", "Au 2.875 0.000 0.000", "Au -1.438 -2.490 0.000", "Au -2.875 0.000 0.000", "Au 1.438 -2.491 0.000", "Au -1.438 2.491 0.000", "Au 2.924 1.688 -2.385", "Au -2.924 -1.688 2.385", "Au 0.000 -3.376 -2.385", "Au 2.924 -1.688 2.385", "Au -2.924 1.688 -2.385", "Au 0.000 3.376 2.385", "Au 1.455 0.840 -4.751", "Au -1.455 -0.840 4.751", "Au 1.456 -0.840 4.751", "Au 0.000 -1.681 -4.751", "Au 0.000 1.681 4.751", "Au -1.456 0.840 -4.751", "Au 2.910 3.364 2.373", "Au -4.368 -0.839 -2.373", "Au 4.368 0.839 2.373", "Au -2.910 -3.364 -2.373", "Au 1.457 -4.203 2.374"]}, "run_times": ["r²SCAN relaxation of the perfect crystal, in the DFT code (1 atoms): 12 s on 8 vCPUs (AMD EPYC).", "r²SCAN single points of the perfect crystal, in the DFT code (9 atoms): 137 s on 8 vCPUs (AMD EPYC).", "r²SCAN relaxations and single points along a slip, in the DFT code, 2 runs (9 atoms): 99 to 1,285 s each on 16 vCPUs (AMD EPYC).", "a search of a guest's sites and forms on the learned potential PET-MAD (108 atoms): 43 s on 16 vCPUs (Intel Xeon).", "r²SCAN runs of the wide cell without a guest, in the DFT code, 2 runs (108 atoms): 123 to 742 s each on 16 vCPUs (AMD EPYC, Intel Xeon 6975P-C).", "r²SCAN relaxation and single point of a guest at one site, in the DFT code, 5 runs (108 atoms): 1,475 to 2,192 s each on 16 vCPUs (AMD EPYC, AMD EPYC 9755, Intel Xeon, Intel Xeon 6975P-C).", "PBEsol search for the perfect crystal's volume, in the DFT code (1 atoms): 5 s on 8 vCPUs (AMD EPYC).", "PBEsol single points on r²SCAN's structures, in the DFT code, 3 runs (108 atoms): 475 to 639 s each on 16 vCPUs (AMD EPYC 9755, Intel Xeon 6975P-C).", "RPBE search for the perfect crystal's volume, in the DFT code (1 atoms): 5 s on 8 vCPUs (AMD EPYC).", "RPBE single points on r²SCAN's structures, in the DFT code, 3 runs (108 atoms): 510 to 788 s each on 16 vCPUs (AMD EPYC 9755)."]}